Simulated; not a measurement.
{"formula": "Zr3BBi", "space_group": "Cmcm", "property": "orbital make-up of the electronic states", "method": {"name": "r²SCAN, with Löwdin's projections of the states", "program": "our DFT code", "known_error": "In our tests on 61 crystals, our DFT code and VASP agreed within 0.05 eV on a centre and 1 point on a share nine times in ten, but another choice of orbitals often changes a share by 10 to 60% of itself, and typically moves a centre by 0.1 eV, or by 0.3 for an early metal's d and 0.7 for a metal's p."}, "notes": ["Our DFT code projects the states on free atoms' orbitals, made orthogonal by Löwdin's method, and our own script averages over energy, so counts and shares are approximate.", "A shell's centre is the mean energy of the middle 80% of its filled states, over all its element's atoms, and its marks are the means around their 10% and 90% points. Its count includes its share of the bonds, so a formally empty shell has one too.", "Energies are from the Fermi level, and states are counted down to −17 eV. A shell may have gaps between its marks, so its centre is a mean and needn't be a level. Weight in a distant band can pull a mark far out, and the centre too.", "Densities of states are of both spins, and are converged to about 5%, except beside narrow peaks and in dips. Those at the Fermi level are averaged over about 0.1 eV, so beside a steep edge they take in its tail.", "The rest of the states lies in shells that aren't named, such as most elements' outer s, or in no orbital, as between the atoms. Most metals' empty p shells aren't projected on, so their neighbours' counts and shares take in part of that weight.", "These states are calculated without spin–orbit coupling, which would split Bi 6p."], "values": {"filled_shells": {"Zr 4d": {"electrons_per_atom": 3.0, "centre_eV": -1.84, "lower_mark_eV": -5.1, "upper_mark_eV": -0.4}, "B 2p": {"electrons_per_atom": 2.6, "centre_eV": -2.01, "lower_mark_eV": -3.7, "upper_mark_eV": -1.0}, "Bi 6s": {"electrons_per_atom": 1.6, "centre_eV": -11.66, "lower_mark_eV": -12.2, "upper_mark_eV": -9.7}, "Bi 6p": {"electrons_per_atom": 3.6, "centre_eV": -3.32, "lower_mark_eV": -4.7, "upper_mark_eV": -1.5}}, "states_at_the_fermi_level_per_eV_per_atom": 0.49, "mean_states_per_eV_per_atom_in_ranges_from_the_fermi_level": {"−1.5 to 0 eV": 0.75, "−0.3 to 0 eV": 0.49, "0 to 0.3 eV": 0.5, "0 to 1.5 eV": 0.52}, "shares_at_the_fermi_level_percent": {"Zr 4d": 84, "B 2p": 6, "Bi 6p": 4, "the rest": 5}, "states_at_the_fermi_level_per_eV_per_atom_of_its_element": {"Zr 4d": 0.69, "B 2p": 0.14, "Bi 6s": 0.005, "Bi 6p": 0.11}}, "structure": {"cell": {"a": 3.704, "b": 11.691, "c": 9.368}, "sites": [["Zr", "4c", 0, 0.0434, 0.25], ["Zr", "8f", 0, 0.3724, 0.0443], ["B", "4a", 0, 0, 0], ["Bi", "4c", 0, 0.7508, 0.25]], "relaxed_in": "r²SCAN", "starting_structure": "a guess, made by putting other elements into another crystal's structure, and relaxing or resizing it with learned potentials"}, "ground_state": {"method": "r²SCAN", "program": "our DFT code", "energy_above_hull_meV_per_atom": 0, "magnetic_order": "none"}, "notes_on_the_results": {"notes": ["Within 1.5 eV of the Fermi level the density of states, per eV and atom and averaged over about 0.1 eV, is highest (1.20) at −0.85 eV. It stays above half of that from −2.38 to −0.48 eV, which reaches beyond those 1.5 eV. Within 1.5 eV of the Fermi level it is lowest (0.44) at +0.60 eV."]}, "run_times": {"this_property": ["Our DFT code, r²SCAN single point with density of states (10 atoms, 400 k-points, 2,527-point k-mesh for the density of states): 40 s on 16 vCPUs (AMD EPYC)."]}}